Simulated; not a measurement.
{"property": "how strain changes a point defect's energies", "host": "polar Hf0.5Zr0.5O2 with its cations ordered", "formula": "HfZrO4", "defect": "Y on a site of Hf paired with Y on a site of Zr", "symbol": "Y_Hf–Y_Zr", "method": "Plane-wave PAW DFT, in a supercell of 144 sites with one k-point away from Γ, Gaussian smearing of 0.01 eV and no symmetry, at 0 K and without vibrations, dispersion or spin–orbit coupling. Each charge starts from its own lowest site, structure and spin, which a search of many sites, rebonded shapes and random moves had found in r²SCAN and HSE06, without strain and with an older build. At the charge 0 the start is instead a lower state that another HSE06 run had found. HSE06 relaxed the atoms to 0.005 eV/Å without strain, and to 0.01 at each strain of the series. DD-r²SCAN and r²SCAN each moved the atoms again, without strain. Each method has its own lattice and elastic constants, and its cutoff's middle is 510 eV in HSE06, 570 eV in DD-r²SCAN and 570 eV in r²SCAN. DD-r²SCAN is a dielectric-dependent global hybrid on r²SCAN, whose 20.5% of exact exchange is the inverse of r²SCAN's optical permittivity. Each relaxed cell was searched for lower electronic states. A strained one starts from the unstrained structure and magnetic order, so another form may come lower under strain. Dipoles come from the stress less the perfect supercell's, averaged over the defect's own symmetry. Charged formation energies have Kumagai and Oba's correction, with r²SCAN's static permittivity and its slope in the strain. Their dipoles take the band edge's own slope, in place of the program's estimated offset.", "known_error": "Against measurements, and as a share of their mean size, HSE06 missed the volumes of 12 dopants in Si, Ge, GaAs and diamond by 20% on average, the pressure shifts of 16 levels in Si, Ge, GaAs and InP by 19%, and the traceless dipoles of 6 defects in Si and diamond by 26%, with every clear sign right. Most of those levels' shifts are largely the band's own. No other host was checked, and so no oxide or nitride.", "definitions": "Strain and stress are positive in tension. The conventional cell's a lies along x and its b in the plane of x and y, and tensors are listed as xx, yy, zz, yz, xz and xy. The elastic dipole is minus the formation energy's slope in the strain, with the atoms' chemical potentials fixed. The relaxation volume is that energy's slope in the pressure, where 1 Å³ is 6.24 meV/GPa. It's the crystal's change of volume at a fixed number of sites. An atom's listed neighbours are only its nearest, and may leave out bonds that are over about a tenth longer. A charged defect's values depend on where its electrons go, and have the Fermi level tied to the valence band's top unless they name the conduction band. Where a strain splits either edge, dipoles and slopes take its mean, while the series takes the highest valence state and the lowest conduction one. Under biaxial strain the crystal is a film on the named plane with a free face, and under uniaxial stress a bar along the named direction with free sides, both by linear elasticity. The values hold only for the printed form and its copies under the host's symmetry. Any form on an unlike site or along an unlike bond wasn't strained, though it can lie close in energy and have slopes of the other sign.", "notes": ["At the charge -2: In the search this pair lay above its separated parts at every Fermi level, so it isn't bound, and would last only while they can't move.", "By the search and further runs it can also take the charge +2, at which it wasn't strained."], "host_crystal": {"space_group": "Pc", "a_b_c_Å": {"HSE06": [5.256, 5.046, 5.072], "DD-r²SCAN": [5.242, 5.034, 5.059], "r²SCAN": [5.265, 5.051, 5.078]}, "β_in_HSE06_degrees": 90.2, "volume_per_atom_Å3": {"HSE06": 11.21, "DD-r²SCAN": 11.13, "r²SCAN": 11.25}, "bulk_modulus_GPa": {"HSE06": 215, "DD-r²SCAN": 227, "r²SCAN": 214}, "elastic_constants_in_HSE06_GPa": {"C11": 370, "C12": 141, "C13": 105, "C22": 415, "C23": 132, "C25": 3, "C33": 406, "C35": 3, "C44": 95, "C46": -2, "C55": 88, "C66": 130}, "band_gap_eV": {"HSE06": 5.63, "DD-r²SCAN": 6.36, "r²SCAN": 4.47}, "gap_under_pressure_meV_per_GPa": {"HSE06": 10.9, "DD-r²SCAN": 13.5, "r²SCAN": 13.0}, "dipole_to_add_per_unit_charge_for_the_conduction_band_in_HSE06_eV": [-0.3, 3.6, 4.3, 0.0, 0.6, 0.0]}, "states": [{"charge": 0, "net_spin_μB": 0, "structure_in_HSE06": {"point_group_within_0.1_Å": "1", "in_words": "One Y has 7 O at 2.22 to 2.33 Å, and lies on a site of Hf, which in the perfect crystal has 7 neighbours at a mean 2.15 Å. One Y has 7 O at 2.15 to 2.46 Å and 1 O at 2.79 Å, and lies on a site of Zr, which in the perfect crystal has 7 neighbours at a mean 2.16 Å. The host's other largest moves are O by 0.79 Å, O by 0.51 Å and O by 0.44 Å.", "nearest_atoms_Å": ["Y -1.41 0.01 -1.28", "Y 1.41 -0.01 1.28", "O -0.55 1.76 -2.18", "O -0.10 -1.17 0.01", "O 0.23 1.61 0.32", "O 0.01 -1.10 2.62", "O 3.23 1.04 0.48", "O -3.24 1.04 -2.12", "O 2.04 1.02 3.21", "O -2.58 -1.46 -2.56", "O 2.61 -1.48 -0.04", "O 0.17 -1.09 -2.59", "O 2.75 -1.43 2.56", "O -2.73 -1.41 0.09", "O -2.47 1.25 0.57", "O -3.89 1.56 0.48"]}, "Bader_charges_and_volumes_in_HSE06": "Y +2.27 e and 11.5 Å³; Y +2.28 e and 11.5 Å³; the perfect host's Hf +2.78 e and 9.7 Å³; the perfect host's O -1.38 e and 11.9 Å³; the perfect host's Zr +2.74 e and 9.8 Å³", "elastic_dipole_eV": {"HSE06": [14.4, 28.5, 28.0, -6.3, -3.3, -0.3], "DD-r²SCAN": [15.2, 29.6, 29.2, -6.7, -3.3, -0.4], "r²SCAN": [14.6, 28.5, 28.1, -6.3, -3.3, -0.3]}, "relaxation_volume_Å3": {"HSE06": 17.2, "DD-r²SCAN": 17.2, "r²SCAN": 17.5}, "slopes_of_the_formation_energy": {"meV_per_%_of_biaxial_strain": {"(0 0 1)": {"HSE06": -266, "DD-r²SCAN": -273, "r²SCAN": -262}}, "meV_per_%_of_strain_under_uniaxial_stress": {"[1 0 0]": {"HSE06": -15, "DD-r²SCAN": -11, "r²SCAN": -11}}}}, {"charge": -2, "net_spin_μB": 0, "structure_in_HSE06": {"point_group_within_0.1_Å": "1", "in_words": "One Y has 7 O at 2.16 to 2.33 Å, and lies on a site of Zr, which in the perfect crystal has 7 neighbours at a mean 2.16 Å. One Y has 7 O at 2.16 to 2.36 Å, and lies on a site of Hf, which in the perfect crystal has 7 neighbours at a mean 2.15 Å.", "nearest_atoms_Å": ["Y 1.45 0.00 -1.27", "Y -1.45 0.00 1.27", "O 0.54 1.77 -2.13", "O -0.53 1.75 0.39", "O 0.09 -1.16 0.00", "O -0.03 -1.07 2.60", "O 3.29 1.03 -2.08", "O 2.06 1.00 0.68", "O -3.30 1.03 0.46", "O 2.61 -1.46 -2.59", "O -2.09 1.02 3.21", "O -2.62 -1.46 -0.07", "O -2.76 -1.42 2.57", "O 2.78 -1.42 0.03", "O -0.17 -1.09 -2.60"]}, "Bader_charges_and_volumes_in_HSE06": "Y +2.27 e and 11.4 Å³; Y +2.26 e and 11.4 Å³", "elastic_dipole_eV": {"HSE06": [13.0, 24.6, 22.3, -3.2, -0.7, 0.3], "DD-r²SCAN": [14.3, 25.8, 23.4, -3.4, -0.8, 0.3], "r²SCAN": [13.4, 24.4, 22.4, -3.2, -0.8, 0.3]}, "relaxation_volume_Å3": {"HSE06": 14.5, "DD-r²SCAN": 14.7, "r²SCAN": 14.7}, "relaxation_volume_with_the_Fermi_level_at_the_conduction_band_Å3": {"HSE06": 11.0, "DD-r²SCAN": 10.4, "r²SCAN": 10.6}, "slopes_of_the_formation_energy": {"meV_per_%_of_biaxial_strain": {"(0 0 1)": {"HSE06": -246, "DD-r²SCAN": -261, "r²SCAN": -243}}, "meV_per_%_of_strain_under_uniaxial_stress": {"[1 0 0]": {"HSE06": -22, "DD-r²SCAN": -24, "r²SCAN": -22}}}}], "levels": [{"transition": "(0/-2)", "notes": ["These charges' lowest forms are different centres, on unlike sites, along unlike axes or with their parts exchanged. So this level and its shifts hold only if the defect can move from one to the other."], "above_the_valence_band_eV": {"HSE06": 1.05, "DD-r²SCAN": 1.29, "r²SCAN": 0.2}, "growth_of_its_distance_from_the_valence_band_meV_per_GPa": {"HSE06": -8, "DD-r²SCAN": -8, "r²SCAN": -8}, "growth_of_its_distance_from_the_conduction_band_meV_per_GPa": {"HSE06": 19, "DD-r²SCAN": 21, "r²SCAN": 21}}], "agreement_of_the_methods": "Each of the defect's volumes and slopes has 3 methods. Of the 9 that aren't close to zero, they agree on every sign, and their range is a median 7% of the largest size. They agree on the order of the charges' volumes.", "series_in_HSE06": {"hydrostatic_pressure": {"volume_change_%": [-1.5, 0.0, 1.5], "pressure_GPa": [3.38, 0.0, -3.06], "band_gap_eV": [5.668, 5.627, 5.598], "charge_0": {"change_in_formation_energy_meV": [351, 0, -338], "mean_distance_from_Y_to_its_7_nearest_O_Å": [2.259, 2.271, 2.283], "mean_distance_from_Y_to_its_6_nearest_O_Å": [2.248, 2.261, 2.274]}, "charge_-2": {"change_in_formation_energy_meV": [303, 0, -284], "mean_distance_from_Y_to_its_7_nearest_O_Å": [2.255, 2.268, 2.28]}, "(0/-2)_between_different_centres_above_the_valence_band_eV": [1.022, 1.046, 1.074]}, "biaxial_strain_on_(0 0 1)": {"strain_%": [-2.0, -1.0, 0.0, 1.0, 2.0], "stress_GPa": [-10.21, -4.89, 0.0, 4.36, 8.01], "volume_change_per_unit_strain": 1.42, "band_gap_eV": [5.648, 5.638, 5.627, 5.625, 5.643], "rise_of_the_valence_top_beyond_its_mean_slope_meV": [0, -1, 0, -4, -19], "charge_0": {"change_in_formation_energy_meV": [530, 267, 0, -260, -500], "mean_distance_from_Y_to_its_7_nearest_O_Å": [2.252, 2.261, 2.271, 2.282, 2.293], "mean_distance_from_Y_to_its_6_nearest_O_Å": [2.239, 2.25, 2.261, 2.274, 2.287]}, "charge_-2": {"change_in_formation_energy_meV": [499, 252, 0, -238, -440], "mean_distance_from_Y_to_its_7_nearest_O_Å": [2.246, 2.256, 2.268, 2.279, 2.291]}, "(0/-2)_between_different_centres_above_the_valence_band_eV": [1.031, 1.039, 1.046, 1.057, 1.076]}, "uniaxial_stress_along_[1 0 0]": {"strain_%": [-1.0, 0.0, 1.0], "stress_GPa": [-3.24, 0.0, 2.98], "volume_change_per_unit_strain": 0.55, "band_gap_eV": [5.607, 5.627, 5.648], "charge_0": {"change_in_formation_energy_meV": [14, 0, -15], "mean_distance_from_Y_to_its_7_nearest_O_Å": [2.267, 2.271, 2.275], "mean_distance_from_Y_to_its_6_nearest_O_Å": [2.258, 2.261, 2.264]}, "charge_-2": {"change_in_formation_energy_meV": [22, 0, -20], "mean_distance_from_Y_to_its_7_nearest_O_Å": [2.263, 2.268, 2.272]}, "(0/-2)_between_different_centres_above_the_valence_band_eV": [1.05, 1.046, 1.044]}}, "run_times": ["HSE06 relaxation and search for lower states of the perfect supercell, in the DFT code (144 atoms): 38 s on one H100.", "HSE06 relaxation and search for lower states, in the DFT code, 2 runs (144 atoms): 38 to 54 s each on one H100.", "HSE06 relaxations and searches for lower states under strain of the perfect supercell, in the DFT code, 2 runs (144 atoms): 71 to 140 s each on one H200.", "HSE06 relaxations and searches for lower states under strain of the perfect supercell, in the DFT code (144 atoms): 72 s on one H100.", "HSE06 relaxations and searches for lower states under strain, in the DFT code, 2 runs (144 atoms): 273 to 277 s each on one H100.", "DD-r²SCAN relaxation and search for lower states of the perfect supercell, in the DFT code (144 atoms): 51 s on one H100.", "DD-r²SCAN relaxation and search for lower states, in the DFT code, 2 runs (144 atoms): 49 to 68 s each on one H100.", "r²SCAN relaxation and search for lower states of the perfect supercell, in the DFT code (144 atoms): 185 s on 8 vCPUs (AMD EPYC).", "r²SCAN relaxation and search for lower states, in the DFT code, 2 runs (144 atoms): 310 to 514 s each on 8 vCPUs (AMD EPYC 9755)."]}